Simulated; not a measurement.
{"subject": "Diffusion of N along the Σ3 (111)[1-10] symmetric tilt boundary of Cu (fcc)", "series": ["Solutes and the host's own atoms diffusing along the Σ3 (111)[1-10] symmetric tilt boundary of Cu (fcc), in which the moving element changes", "Diffusion of N along grain boundaries of Cu (fcc), in which the boundary changes", "Diffusion of N along the Σ3 (111)[1-10] symmetric tilt boundary of metals, in which the host changes"], "method": "Plane-wave PAW r²SCAN, at a cutoff of 510 eV, with no spin–orbit coupling, zero-point energy, tunnelling or entropy. The periodic cell has 144 sites and one defect, 8.8 Å from its images. Its size is fixed, as are the atoms at its second boundary, 12.4 Å away. The perfect crystal's cell has 108 sites, and meshes that are about as dense. A learned potential proposed the defect's forms and the hops between them, some of several atoms at once, within about 4.5 Å of the boundary. An optimiser of ours then relaxed on r²SCAN's forces the forms that might be lowest, and the forms and saddles of the lowest routes, aiming at 0.03 eV/Å, on 6 k-points and with a Gaussian smearing of 0.25 eV. Those runs had no spin. Hops in which atoms pass from site to site in a ring round the cell were left out. Each relaxed hop was traced from end to end, in steps that move no atom by more than about 1 Å, so a short one may have no points but its ends and its top. No frequencies were calculated. Each energy is a single point on 35 k-points, with a search for lower electronic states, extrapolated from a smearing of 0.15 eV. There the program solves a few k-points and interpolates to the rest, and the search's trials take a coarser mesh. The other methods are such single points on r²SCAN's deciding structures, on 35 k-points, scaled to their own volume of Cu: PBEsol (480 eV, lengths × 0.9964) and RPBE (480 eV, lengths × 1.0269). Lengths, charges and moments are r²SCAN's. A route is a chain of hops that carries N on without end, at least partly along the named direction, and its migration barrier is its highest point over that defect's lowest form. Each activation energy counts from the lowest state in its own cell, so where the boundary binds the mover it can have a higher one than the crystal and still carry more. An activation energy adds the cost of forming that defect from the lowest state of N in the same cell, with the host's atoms taken from or given to the perfect crystal. N was made to travel only as an interstitial.", "known_errors": "In random cases without a gap, a second search, twice as hard and on another potential, changed the easiest direction's value by 0.03 eV on average (2% of the mean value), and by over 0.1 eV in 4 of 32, and the other direction's by 0.02 eV on average (1% of the mean value), and by over 0.1 eV in 3 of 32. In tests, mostly of metals' grain boundaries, a new search in a cell of about twice the area changed the easiest direction's value by 0.15 eV on average (8% of the mean value), and by over 0.1 eV in 7 of 12, and the other direction's by 0.13 eV on average (6% of the mean value), and by over 0.1 eV in 3 of 11. One ordered boundary or interface at 0 K isn't a real one, which is more disordered and has many routes.", "lab_check": "This sort missed its lab check, of activation energies in metals. Differences between guests in one metal were off by 0.41 eV, or 148% of their measured size. Differences between metals' self-diffusion were off by 0.50 eV, or 54% of their measured size. Most guests' measurements are of the triple product, which includes segregation, and were compared with the route's top over the guest in the perfect crystal. The median of three of our higher-energy boundaries stood for a polycrystal. Each was taken in its easiest direction, though a real polycrystal needs the harder ones too.", "clean_boundary": {"method": "r²SCAN", "crystal": "fcc", "sigma": 3, "disorientation_deg": 60.0, "energy_J_m2": 0.024, "excess_volume_A": -0.0, "work_of_separation_J_m2": 3.15, "roomiest_hole_radius_A": 1.79, "roomiest_hole_radius_in_the_bulk_A": 1.79, "repeat_in_coincidence_cells": 1, "found_by": "A search of 3,379 trials on interatomic potentials, ranked by the learned PET-MAD, varied the grains' slide, the boundary's number of atoms and its repeat, at the crystal's composition. r²SCAN relaxed the lowest candidates, and this is the lowest of those that ended soundly, or the simplest that ties with it."}, "in_the_perfect_crystal": [{"defect": "N on a site", "searched": {"PET-MAD": {"starts": 5, "forms": 1}, "r²SCAN": {"forms": 1}}, "forms": [{"form": "A", "N": {"neighbours_A": {"Cu": [1.88, 1.89, 1.89, 1.89, 1.98]}, "next_atom_beyond_those_A": 3.03, "Voronoi_volume_A3": 9.6, "from_the_nearest_Cu_site_A": 1.63, "Bader_charge_e": -1.16}, "over_the_lowest_form_eV": {"r²SCAN": 0.0}}], "lowest_form_over_the_lowest_state_of_N_here_eV": {"r²SCAN": 0.8, "PBEsol": 0.87, "RPBE": 0.69}}, {"defect": "N as an interstitial", "searched": {"PET-MAD": {"starts": 23, "forms": 2, "paths": 8}, "r²SCAN": {"forms": 2, "paths": 1, "further_tops_looked_at": 3}}, "forms": [{"form": "A", "N": {"neighbours_A": {"Cu": [1.91, 1.91, 1.91, 1.91, 1.91, 1.92]}, "next_atom_beyond_those_A": 3.14, "Voronoi_volume_A3": 7.0, "Bader_charge_e": -1.26}, "over_the_lowest_form_eV": {"r²SCAN": 0.0}}, {"form": "B", "N": {"neighbours_A": {"Cu": [1.81, 1.81, 1.81, 1.82]}, "next_atom_beyond_those_A": 2.98, "Voronoi_volume_A3": 8.7, "Bader_charge_e": -1.09}, "over_the_lowest_form_eV": {"r²SCAN": 1.08}}], "lowest_form_over_the_lowest_state_of_N_here_eV": {"r²SCAN": 0.0, "PBEsol": 0.0, "RPBE": 0.0}, "main_hops": [{"hop": 1, "between_forms": ["A", "B"], "atoms_that_move_A": [["N", 1.55]], "N_at_the_top": {"neighbours_A": {"Cu": [1.81, 1.81, 1.81, 1.82]}, "next_atom_beyond_those_A": 2.98, "Voronoi_volume_A3": 8.7, "Bader_charge_e": -1.09}, "top": "Its higher end, as no barrier was found between the two.", "top_over_its_two_ends_eV": {"r²SCAN": [1.08, 0.0]}, "top_over_the_lowest_form_eV": {"r²SCAN": 1.08}}], "lowest_route_in_any_direction": {"hops_in_a_repeat": 2, "repeat_A": 2.53, "highest_hop": 1, "migration_barrier_eV": {"r²SCAN": 1.08, "PBEsol": 1.08, "RPBE": 0.86}}}], "at_the_boundary": [{"defect": "N on a site", "searched": {"PET-MAD": {"starts": 11, "forms": 2}, "r²SCAN": {"forms": 2}}, "forms": [{"form": "A", "N": {"height_A": 0.95, "neighbours_A": {"Cu": [1.88, 1.89, 1.89, 1.89, 1.96]}, "next_atom_beyond_those_A": 3.04, "Voronoi_volume_A3": 9.6, "from_the_nearest_Cu_site_A": 1.66, "Bader_charge_e": -1.16}, "over_the_lowest_form_eV": {"r²SCAN": 0.0}}, {"form": "B", "N": {"height_A": 2.99, "neighbours_A": {"Cu": [1.89, 1.89, 1.89, 1.89, 1.98]}, "next_atom_beyond_those_A": 3.02, "Voronoi_volume_A3": 9.6, "from_the_nearest_Cu_site_A": 1.63, "Bader_charge_e": -1.17}, "over_the_lowest_form_eV": {"r²SCAN": 0.05}}], "lowest_form_over_the_lowest_state_of_N_here_eV": {"r²SCAN": 0.85, "PBEsol": 0.92, "RPBE": 0.72}}, {"defect": "N as an interstitial", "searched": {"PET-MAD": {"starts": 44, "forms": 6, "paths": 42}, "r²SCAN": {"forms": 2, "paths": 1, "further_tops_looked_at": 9}}, "forms": [{"form": "A", "N": {"height_A": 1.0, "neighbours_A": {"Cu": [1.91, 1.91, 1.91, 1.92, 1.92, 1.92]}, "next_atom_beyond_those_A": 3.11, "Voronoi_volume_A3": 7.0, "Bader_charge_e": -1.25}, "over_the_lowest_form_eV": {"r²SCAN": 0.0}}, {"form": "B", "N": {"height_A": 3.08, "neighbours_A": {"Cu": [1.91, 1.91, 1.91, 1.91, 1.91, 1.91]}, "next_atom_beyond_those_A": 3.12, "Voronoi_volume_A3": 7.0, "Bader_charge_e": -1.26}, "over_the_lowest_form_eV": {"r²SCAN": 0.11}}], "lowest_form_over_the_lowest_state_of_N_here_eV": {"r²SCAN": 0.0, "PBEsol": 0.0, "RPBE": 0.0}, "main_hops": [{"hop": 1, "between_forms": ["B", "B"], "atoms_that_move_A": [["N", 2.53]], "N_at_the_top": {"height_A": 3.08, "neighbours_A": {"Cu": [1.8, 1.8, 2.06, 2.06, 2.07, 2.08]}, "next_atom_beyond_those_A": 2.9, "Voronoi_volume_A3": 7.7, "Bader_charge_e": -1.2}, "top_over_its_two_ends_eV": {"r²SCAN": [0.96, 0.96]}, "top_over_the_lowest_form_eV": {"r²SCAN": 1.08}}], "lowest_route_along_[1-10]": {"hops_in_a_repeat": 1, "repeat_A": {"[1-10]": 2.53, "[11-2]": 0.0}, "highest_hop": 1, "migration_barrier_eV": {"r²SCAN": 1.08, "PBEsol": 1.1, "RPBE": 0.95}}, "lowest_route_along_[11-2]": {"hops_in_a_repeat": 1, "repeat_A": {"[1-10]": 1.26, "[11-2]": 2.19}, "highest_hop": 1, "migration_barrier_eV": {"r²SCAN": 1.08, "PBEsol": 1.1, "RPBE": 0.95}}}], "result": {"in the perfect crystal": {"carried_in_r²SCAN_by": "N as an interstitial", "activation_energy_eV": {"r²SCAN": 1.08, "PBEsol": 1.08, "RPBE": 0.86}}, "along [1-10]": {"carried_in_r²SCAN_by": "N as an interstitial", "activation_energy_eV": {"r²SCAN": 1.08, "PBEsol": 1.1, "RPBE": 0.95}}, "along [11-2]": {"carried_in_r²SCAN_by": "N as an interstitial", "activation_energy_eV": {"r²SCAN": 1.08, "PBEsol": 1.1, "RPBE": 0.95}}, "segregation_energy_eV_negative_if_bound": {"r²SCAN": -0.09, "PBEsol": -0.09, "RPBE": -0.08}, "easiest_top_over_the_lowest_state_in_the_perfect_crystal_eV": {"r²SCAN": 0.98, "PBEsol": 1.02, "RPBE": 0.88}, "easiest_direction_less_the_perfect_crystal_eV": {"r²SCAN": 0.0, "PBEsol": 0.02, "RPBE": 0.09}, "agreement": "In RPBE the activation energy is higher along the boundary. In r²SCAN and PBEsol the difference is within 0.05 eV of zero. They span 0.09 eV, or 100% of the largest.", "with_the_segregation_energy_counted": {"about": "That difference plus the segregation energy is the change in the activation energy of the flux of N, while it's dilute and in equilibrium with the perfect crystal. A strongly bound one soon fills its sites, and then gains less.", "easiest_direction_less_the_perfect_crystal_eV": {"r²SCAN": -0.09, "PBEsol": -0.06, "RPBE": 0.02}, "agreement": "In r²SCAN and PBEsol that flux has a lower activation energy along the boundary. In RPBE the difference is within 0.05 eV of zero. They span 0.11 eV, or 122% of the largest."}, "log10_rates": {"about": "The common logarithm of (kT/h) exp(−E/kT), per second, with that activation energy as E. The prefactor is assumed, and entropies and correlation are left out, so it may be off by a few powers of ten.", "at_100_C": {"easiest direction": {"r²SCAN": -1.7, "PBEsol": -2.0, "RPBE": 0.1, "spread": 2.1}, "perfect crystal": {"r²SCAN": -1.7, "PBEsol": -1.7, "RPBE": 1.3, "spread": 3.0}}, "at_400_C": {"easiest direction": {"r²SCAN": 5.1, "PBEsol": 4.9, "RPBE": 6.0, "spread": 1.1}, "perfect crystal": {"r²SCAN": 5.1, "PBEsol": 5.1, "RPBE": 6.7, "spread": 1.6}}}}, "structures": {"of": "N as an interstitial, at the boundary, relaxed in r²SCAN", "cell_A": [[7.5851, -4.3793, 0.0], [7.5851, 4.3793, 0.0], [0.0, 0.0, 24.7719]], "boundary_at_z_A": 12.39, "symbols": "Cu Cu Cu Cu Cu Cu Cu Cu Cu Cu Cu Cu Cu Cu Cu Cu Cu Cu Cu Cu Cu Cu Cu Cu Cu Cu Cu Cu Cu Cu Cu Cu Cu Cu Cu Cu Cu Cu Cu Cu Cu Cu Cu Cu Cu Cu Cu Cu Cu Cu Cu Cu Cu Cu Cu Cu Cu Cu Cu Cu Cu Cu Cu Cu Cu Cu Cu Cu Cu Cu Cu Cu Cu Cu Cu Cu Cu Cu Cu Cu Cu Cu Cu Cu Cu Cu Cu Cu Cu Cu Cu Cu Cu Cu Cu Cu Cu Cu Cu Cu Cu Cu Cu Cu Cu Cu Cu Cu Cu Cu Cu Cu Cu Cu Cu Cu Cu Cu Cu Cu Cu Cu Cu Cu Cu Cu Cu Cu Cu Cu Cu Cu Cu Cu Cu Cu Cu Cu Cu Cu Cu Cu Cu Cu N", "lowest_form_A": [[1.26, 0.0, 0.0], [3.79, -0.0, 0.0], [5.06, 2.19, 0.0], [5.06, -2.19, 0.0], [6.32, -0.0, 0.0], [7.58, 2.19, 0.0], [7.58, -2.19, 0.0], [8.85, 0.0, 0.0], [10.11, 2.19, 0.0], [10.11, -2.19, 0.0], [11.38, -0.0, 0.0], [13.91, -0.0, 0.0], [1.26, 1.46, 2.06], [2.52, 0.73, 4.11], [1.26, -0.0, 6.17], [1.26, 1.46, 8.2], [2.59, 0.69, 10.25], [1.26, -0.1, 12.48], [2.53, 0.73, 14.51], [1.26, 1.46, 16.56], [1.26, 0.0, 18.6], [2.53, 0.73, 20.66], [1.26, 1.46, 22.71], [3.79, 1.46, 2.06], [5.05, 0.73, 4.12], [3.78, 0.0, 6.17], [3.8, 1.47, 8.23], [5.06, 0.74, 10.31], [3.8, -0.01, 12.41], [5.04, 0.75, 14.47], [3.79, 1.47, 16.55], [3.79, 0.0, 18.6], [5.05, 0.73, 20.66], [3.79, 1.46, 22.71], [5.06, 3.65, 2.06], [6.32, 2.92, 4.12], [5.06, 2.2, 6.18], [5.05, 3.66, 8.24], [6.3, 2.91, 10.31], [5.07, 2.2, 12.4], [6.33, 2.92, 14.47], [5.06, 3.66, 16.53], [5.06, 2.19, 18.59], [6.32, 2.92, 20.65], [5.06, 3.65, 22.71], [5.05, -0.73, 2.06], [6.31, -1.46, 4.12], [5.05, -2.18, 6.18], [5.04, -0.72, 8.24], [6.29, -1.44, 10.31], [5.03, -2.18, 12.4], [6.29, -1.44, 14.49], [5.04, -0.72, 16.53], [5.05, -2.19, 18.6], [6.32, -1.46, 20.66], [5.05, -0.73, 22.71], [6.32, 1.46, 2.06], [7.58, 0.73, 4.12], [6.31, 0.0, 6.18], [6.31, 1.46, 8.24], [7.57, 0.74, 10.31], [6.29, 0.02, 12.4], [7.57, 0.72, 14.47], [6.32, 1.46, 16.53], [6.32, 0.0, 18.6], [7.58, 0.73, 20.66], [6.32, 1.46, 22.71], [7.58, 3.65, 2.06], [8.85, 2.92, 4.12], [7.58, 2.19, 6.18], [7.58, 3.64, 8.23], [8.84, 2.9, 10.31], [7.57, 2.18, 12.4], [8.84, 2.9, 14.49], [7.58, 3.65, 16.55], [7.58, 2.19, 18.6], [8.85, 2.92, 20.65], [7.58, 3.65, 22.71], [7.58, -0.73, 2.06], [8.85, -1.46, 4.12], [7.58, -2.18, 6.17], [7.57, -0.72, 8.23], [8.84, -1.37, 10.25], [7.48, -2.13, 12.48], [8.84, -1.45, 14.51], [7.58, -0.73, 16.55], [7.58, -2.19, 18.61], [8.85, -1.46, 20.66], [7.58, -0.73, 22.71], [8.85, 1.46, 2.06], [10.11, 0.73, 4.12], [8.84, 0.0, 6.17], [8.84, 1.46, 8.24], [10.11, 0.75, 10.31], [8.84, 0.03, 12.4], [10.11, 0.72, 14.47], [8.84, 1.45, 16.53], [8.85, 0.0, 18.6], [10.11, 0.73, 20.65], [8.85, 1.46, 22.71], [10.11, 3.65, 2.06], [11.37, 2.92, 4.12], [10.11, 2.19, 6.18], [10.11, 3.64, 8.23], [11.38, 2.91, 10.31], [10.11, 2.18, 12.4], [11.36, 2.92, 14.47], [10.11, 3.65, 16.55], [10.11, 2.19, 18.6], [11.37, 2.92, 20.66], [10.11, 3.65, 22.71], [10.11, -0.73, 2.06], [11.38, -1.46, 4.12], [10.11, -2.18, 6.17], [10.12, -0.72, 8.23], [11.39, -1.44, 10.31], [10.19, -2.13, 12.48], [11.39, -1.44, 14.49], [10.11, -0.73, 16.55], [10.11, -2.19, 18.61], [11.38, -1.46, 20.65], [10.11, -0.73, 22.71], [11.38, 1.46, 2.06], [12.64, 0.74, 4.12], [11.38, 0.01, 6.18], [11.37, 1.46, 8.24], [12.62, 0.74, 10.31], [11.38, 0.02, 12.4], [12.64, 0.75, 14.47], [11.37, 1.46, 16.53], [11.38, 0.0, 18.59], [12.64, 0.73, 20.65], [11.38, 1.46, 22.71], [13.9, 1.46, 2.06], [15.17, 0.73, 4.12], [13.9, 0.0, 6.17], [13.88, 1.47, 8.23], [15.08, 0.7, 10.24], [13.87, -0.01, 12.4], [15.16, 0.73, 14.51], [13.9, 1.47, 16.55], [13.9, 0.0, 18.6], [15.17, 0.73, 20.66], [13.9, 1.46, 22.71], [1.25, 1.46, 11.38]], "top_of_the_easiest_route_A": [[1.26, 0.0, 0.0], [3.79, 0.0, 0.0], [5.06, 2.19, 0.0], [5.06, -2.19, 0.0], [6.32, 0.0, 0.0], [7.58, 2.19, 0.0], [7.58, -2.19, 0.0], [8.85, 0.0, 0.0], [10.11, 2.19, 0.0], [10.11, -2.19, 0.0], [11.38, 0.0, 0.0], [13.91, 0.0, 0.0], [1.27, 1.43, 2.06], [2.54, 0.69, 4.11], [1.28, -0.05, 6.1], [1.25, 1.37, 8.32], [2.55, 0.9, 10.4], [1.27, 0.16, 12.5], [2.52, 0.89, 14.52], [1.26, 1.58, 16.57], [1.26, 0.09, 18.61], [2.52, 0.79, 20.67], [1.26, 1.49, 22.72], [3.8, 1.44, 2.06], [5.06, 0.68, 4.12], [3.8, -0.05, 6.19], [3.78, 1.41, 8.27], [5.05, 0.91, 10.34], [3.78, 0.17, 12.43], [5.04, 0.88, 14.49], [3.78, 1.58, 16.56], [3.78, 0.09, 18.61], [5.05, 0.79, 20.66], [3.79, 1.49, 22.72], [5.04, 3.63, 2.06], [6.31, 2.87, 4.07], [5.06, 2.13, 6.18], [5.0, 3.59, 8.21], [6.32, 3.12, 10.29], [5.04, 2.37, 12.39], [6.31, 3.05, 14.5], [5.06, 3.77, 16.55], [5.05, 2.28, 18.61], [6.32, 2.98, 20.66], [5.05, 3.68, 22.71], [5.06, -0.76, 2.07], [6.31, -1.53, 4.13], [5.05, -2.26, 6.22], [5.06, -0.8, 8.27], [6.27, -1.24, 10.38], [5.05, -2.02, 12.44], [6.28, -1.29, 14.55], [5.03, -0.6, 16.57], [5.05, -2.1, 18.61], [6.32, -1.4, 20.67], [5.05, -0.7, 22.72], [6.32, 1.43, 2.05], [7.58, 0.63, 4.06], [6.31, -0.1, 6.18], [6.28, 1.35, 8.23], [7.57, 0.89, 10.33], [6.3, 0.2, 12.44], [7.57, 0.87, 14.49], [6.31, 1.57, 16.55], [6.31, 0.09, 18.61], [7.58, 0.79, 20.66], [6.32, 1.49, 22.72], [7.58, 3.62, 2.04], [8.85, 2.87, 4.08], [7.57, 2.02, 6.02], [7.57, 3.34, 7.88], [8.83, 3.12, 10.29], [7.57, 2.37, 12.4], [8.83, 3.05, 14.5], [7.58, 3.76, 16.56], [7.58, 2.28, 18.61], [8.84, 2.98, 20.66], [7.58, 3.68, 22.72], [7.58, -0.78, 2.05], [8.85, -1.53, 4.13], [7.57, -2.27, 6.21], [7.57, -0.79, 8.27], [8.87, -1.24, 10.38], [7.57, -1.91, 12.59], [8.86, -1.29, 14.55], [7.58, -0.61, 16.57], [7.58, -2.1, 18.62], [8.84, -1.4, 20.67], [7.58, -0.7, 22.72], [8.85, 1.43, 2.05], [10.09, 0.68, 4.12], [8.84, -0.1, 6.18], [8.87, 1.35, 8.23], [10.09, 0.91, 10.34], [8.84, 0.2, 12.43], [10.11, 0.88, 14.49], [8.84, 1.57, 16.55], [8.85, 0.09, 18.61], [10.11, 0.79, 20.66], [8.85, 1.49, 22.72], [10.12, 3.63, 2.06], [11.37, 2.87, 4.14], [10.09, 2.13, 6.18], [10.14, 3.59, 8.21], [11.36, 3.08, 10.34], [10.09, 2.37, 12.39], [11.35, 3.07, 14.49], [10.1, 3.77, 16.55], [10.1, 2.28, 18.61], [11.37, 2.98, 20.66], [10.11, 3.68, 22.72], [10.11, -0.76, 2.07], [11.37, -1.5, 4.14], [10.1, -2.26, 6.22], [10.09, -0.8, 8.26], [11.37, -1.3, 10.34], [10.09, -2.02, 12.44], [11.38, -1.31, 14.49], [10.12, -0.6, 16.57], [10.11, -2.1, 18.61], [11.37, -1.4, 20.66], [10.11, -0.7, 22.72], [11.37, 1.44, 2.06], [12.61, 0.69, 4.11], [11.35, -0.05, 6.18], [11.37, 1.41, 8.27], [12.59, 0.9, 10.4], [11.35, 0.17, 12.43], [12.62, 0.89, 14.52], [11.37, 1.58, 16.56], [11.38, 0.09, 18.61], [12.64, 0.79, 20.67], [11.37, 1.49, 22.72], [13.9, 1.43, 2.06], [15.16, 0.68, 4.1], [13.86, -0.05, 6.1], [13.9, 1.36, 8.32], [15.15, 1.15, 10.72], [13.86, 0.16, 12.5], [15.16, 0.88, 14.53], [13.9, 1.58, 16.57], [13.9, 0.09, 18.61], [15.16, 0.79, 20.66], [13.9, 1.49, 22.71], [7.59, 4.43, 9.31]]}, "run_times": ["search for forms and paths on the learned potential PET-MAD, 15 runs (108 to 145 atoms): 2 to 440 s each on 8 vCPUs (AMD EPYC, Intel Xeon).", "search for forms and paths on the learned potential PET-MAD (145 atoms): 649 s on 16 vCPUs (AMD EPYC).", "force constants on the learned potential PET-MAD, from which DFT's optimiser starts, 6 runs (144 to 145 atoms): 44 to 145 s each on 8 vCPUs (AMD EPYC, Intel Xeon).", "r²SCAN relaxations of forms, paths and saddles in the DFT code, 9 runs (144 to 145 atoms): 9 to 57 s each on one H100.", "r²SCAN single point, with a search for lower electronic states, in the DFT code, 3 runs (108 to 144 atoms): 481 to 1,844 s each on 16 vCPUs (AMD EPYC, Intel Xeon).", "PBEsol stresses of the perfect crystal, for its lattice, in the DFT code (1 atoms): 4 s on 16 vCPUs (AMD EPYC).", "PBEsol single point, with a search for lower electronic states, in the DFT code, 8 runs (108 to 145 atoms): 23 to 44 s each on one H100.", "RPBE stresses of the perfect crystal, for its lattice, in the DFT code (1 atoms): 5 s on 16 vCPUs (AMD EPYC).", "RPBE single point, with a search for lower electronic states, in the DFT code, 8 runs (108 to 145 atoms): 25 to 32 s each on one H100.", "r²SCAN single point, with a search for lower electronic states, in the DFT code, 8 runs (108 to 145 atoms): 39 to 62 s each on one H100.", "PBEsol single point, with a search for lower electronic states, in the DFT code (144 atoms): 518 s on 16 vCPUs (Intel Xeon).", "RPBE single point, with a search for lower electronic states, in the DFT code (144 atoms): 791 s on 16 vCPUs (AMD EPYC 9755).", "r²SCAN relaxations of forms, paths and saddles in the DFT code, 5 runs (108 to 109 atoms): 190 to 2,265 s each on 8 vCPUs (AMD EPYC 9755)."]}